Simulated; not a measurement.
{"formula": "VAt2", "space_group": "P-3m1", "property": "magnetic ordering temperature, exchange couplings and magnons", "method": {"name": "r²SCAN+rVV10 fit to collinear orders' energies, with a classical Monte Carlo", "program": "The DFT code and UppASD 6.0.2", "known_error": "On insulators in our tests, it came within a quarter of the measured ordering temperature for 8 of 17, and was mostly too high."}, "notes": ["These values belong to the calculated collinear order, which may well not be the real one, and another order would have others.", "The couplings are from the energies of collinear orders, with the relaxed crystal held. 16 runs were made, in cells of up to 12 atoms. The k-meshes have 24 to 72 points. The order's distortion, which is averaged out of the structure, is left out of these runs too. It lowers the calculated order, so the model can understate that order's stability and its ordering temperature.", "The model leaves out anisotropy, which can hold a collinear order against a small gain.", "The Curie–Weiss temperature is much rougher than an ordering temperature, and can have the wrong sign where couplings compete.", "A coupling's neighbours are the number of such pairs that an atom of its first site has, on average.", "With the same couplings, quantum spins S would have mean-field and Curie–Weiss temperatures (S + 1)/S times as large as these classical ones.", "The values leave out spin–orbit coupling.", "The remaining notes are on the crystal's structure and ground state.", "Nearly all the compounds of At from which the hull is built are copies of like elements' compounds, so a missing competing phase is likelier than usual.", "Spin–orbit coupling, left out unless a result names it, is strong in At. In our r²SCAN tests it raised four astatides' formation energies by 0.2 eV per At atom, lowered KAtF₄'s by as much, and narrowed the astatides' gaps by up to 0.9 eV.", "Without a U, the gap in r²SCAN+rVV10 of a compound with moments on an open d shell can be several times too narrow.", "With spin–orbit coupling a gap in r²SCAN+rVV10 is usually too narrow, so it needn't be nearer the real one than the gap without.", "r²SCAN+rVV10 can choose the wrong magnetic order, or give one to a crystal that really has none."], "caution": "Some of these results are doubtful; see the notes after them.", "structure": {"cell": {"a": 4.177, "c": 6.929}, "sites": [["V", "1a", 0, 0, 0], ["At", "2d", "1/3", "2/3", 0.2427]], "relaxed_in": "r²SCAN+rVV10", "starting_structure": "a guess, made by putting other elements into another crystal's structure, with its cell estimated from like compounds, by learned potentials and a fit to DFT's volumes"}, "values": {"neel_temperature_K": null, "mean_field_temperature_K": null, "curie_weiss_temperature_K": 21, "model_keeps_the_order": false, "magnon_bandwidth_meV": null, "mean_spins_with_what_they_induce_μB": {"V": 3.0}, "chief_couplings": [{"pair": "V–V", "distance_Å": 4.18, "neighbours": 6, "spins": "33% opposed", "J_meV": 1.35}, {"pair": "V–V", "distance_Å": 7.24, "neighbours": 6, "spins": "67% opposed", "J_meV": -0.09}, {"pair": "V–V", "distance_Å": 8.09, "neighbours": 12, "spins": "67% opposed", "J_meV": 0.08}, {"pair": "V–V", "distance_Å": 8.35, "neighbours": 6, "spins": "67% opposed", "J_meV": -0.52}]}, "ground_state": {"method": "r²SCAN+rVV10", "program": "dft", "energy_above_hull_meV_per_atom": 0, "magnetic_order": "antiferromagnetic", "kind_of_order_is_decided_in_this_method": false}, "notes_on_the_results": {"notes": ["They are fitted to E = −Σ J e·e over pairs of unit vectors, so a positive J favours parallel spins. There are 5 couplings, out to 8.4 Å, which take in those of longer bonds. Of the couplings, 1 is too small to tell from none, and taken as none. The fit misses the energies by 0.11 meV per spin, where those energies span 5.8 meV per spin. So large a misfit could hide weak couplings that matter, so the results are rough. One of the orders lies 1.0 meV per spin below the calculated order.", "All of one atom's couplings add up to: V +3.61 meV. In such a sum each counts as positive where it favours this order. In the model, parallel spins lie 0.90 meV per spin below this order, with the structure held.", "Cooled in UppASD, the model ends in a spiral or canted state, 1.2 meV per spin below this order. That gain is 40.2% of the cooled state's energy. In that state the V–V pairs at 4.18 Å that are opposed in this order have a mean cosine of +0.87, and the V–V pairs at 8.35 Å that are opposed in this order have a mean cosine of +0.50.", "In a classical Monte Carlo (UppASD) the cooled state orders at 8.5 K, against 23 K in mean field. Since that state isn't the collinear order that was calculated, neither of its temperatures is given as a value.", "The remaining notes are on the crystal's structure and ground state.", "In its magnetic order, a distortion strains the crystal by up to 0.6% and shifts atoms by up to 0.03 Å, which is averaged out in the structure that is given."]}, "run_times": {"this_property": ["r²SCAN+rVV10 single point, 14 runs (spin-polarised): from 25 s (6 atoms, 48 k-points) to 1.7 min (12 atoms, 30 k-points) on 4 vCPUs, summing to 13 min.", "r²SCAN+rVV10 single point, 2 runs (12 atoms, 36 k-points, spin-polarised): 25 to 36 s each on 16 vCPUs (Intel Xeon).", "UppASD, classical Heisenberg Monte Carlo temperature scan with the model's ground state (4 spins and 60 couplings per cell, supercells of some thousands of spins): 30 s on 16 vCPUs (AMD EPYC).", "Together these used 76 vCPU-minutes."]}}